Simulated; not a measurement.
{"material": "Fm-3m SrO(100) on Fd-3m MgIn₂S₄(100)", "family": "junctions of semiconductors and insulators", "design": {"substrate": "MgIn2S4", "film": "SrO", "fit": 1}, "method": "One abrupt interface between two stoichiometric slabs in vacuum, at 0 K, with the film strained to the substrate. Indices are on the axes of each space group's standard setting. Each crystal was relaxed beforehand in r²SCAN+rVV10 in VASP. The learned potential PET-MAD ranked its faces and endings, and with D3 chose the arrangement, and but for magnetic metals and some other magnets set the film's thinning and inner displacements and each slab's far face, which DFT holds as they are. r²SCAN+rVV10 in our DFT code (PAW, 480 eV, dipole correction) relaxed up to 6 Å on each side of the interface, and the same atoms of each slab alone, for up to three pairs of endings. The values are those of the pair with the highest work of separation less the cost of its two cuts, which is the potential's less what the bare slabs gain in DFT. Band edges are those of the unstrained bulk crystals in HSE06, plus any spin–orbit shift from r²SCAN in VASP, lined up by the atoms' potentials in each slab's middle, and followed to the interface along any field there.", "check_against_measurements": {"summary": "The valence offsets were compared with published measurements on 103 pairs, whatever face was measured, and the conduction offsets on 40, many of them derived from measured gaps. They were 0.91 and 0.93 eV off (root mean square). Half of the valence offsets were within 0.38 eV, but 19 missed by over 1 eV, and the worst by 3.9 eV. Sorted afterwards, those with a face that is said to be made neutral by a partly filled plane, or with a warning of a field, did no better than predicting no change, and those with a gap of over 6 eV were about 1.2 eV off. The work and the dipole are unchecked. About a fifth of the library was added after this comparison: most of its magnets, ordered alloys and semimetals, every crystal of over 24 atoms, and those with Pr, Nd or a noble gas.", "properties": {"valence offset": {"bar": "missed, with a mean error in a change of 0.92 eV, against a bar of 0.35 and 1.76 for predicting no change", "least_change_taken_as_resolved": "0.95 eV"}, "conduction offset": {"bar": "missed, with a mean error in a change of 0.70 eV, against a bar of 0.35 and 1.42 for predicting no change", "least_change_taken_as_resolved": "0.95 eV"}}}, "known_limit": "Our DFT code often warns that a k-mesh, which is shifted off Γ, lacks the crystal's symmetry. For 107 bulk crystals with that warning, the HSE06 gaps were within 0.1 eV of VASP's. Its effect on the slabs is untested.", "warnings": ["Nothing tests how far the two crystals would react in time, or whether this interface could be grown. Other faces, endings or oxygen contents can give very different values."], "caution": "Some of these results are doubtful; see the notes after them.", "substrate": {"formula": "MgIn2S4", "space_group": "Fd-3m", "lattice_lengths_A": [10.764, 10.764, 10.764], "face": "(100)", "cells_in_the_ending": 1, "outer_planes_before_relaxing": "InS₂, Mg at 1.4 Å, In₂S₄ at 2.8 Å (the cut goes through a plane of In₂S₄, and leaves it partly filled, with InS₂)", "on_the_relaxed_bare_face": "each element's outermost atom lies at a depth of 0.0 Å for S, 0.8 Å for In and 2.1 Å for Mg", "hse06_gap_eV": 2.73, "r2scan_rvv10_gap_without_spin_orbit_coupling_eV": 2.16, "spin_orbit_coupling_included": true, "bare_ionisation_energy_eV": 7.51, "bare_electron_affinity_eV": 4.79}, "film": {"formula": "SrO", "space_group": "Fm-3m", "lattice_lengths_A": [5.149, 5.149, 5.149], "face": "(100)", "cells_in_the_ending": 1, "outer_planes_before_relaxing": "SrO, SrO at 2.6 Å", "on_the_relaxed_bare_face": "each element's outermost atom lies at a depth of 0.0 Å for Sr and 0.0 Å for O", "note": "The lattice lengths are the unstrained crystal's, and the bare levels the strained film's.", "hse06_gap_eV": 4.77, "r2scan_rvv10_gap_without_spin_orbit_coupling_eV": 3.75, "spin_orbit_coupling_included": true, "bare_ionisation_energy_eV": 5.18, "bare_electron_affinity_eV": 0.4}, "fit": "4 cells of SrO(100) on 1 of MgIn₂S₄(100), with [01-1] along [011], in 57.9 Å² and 105 atoms; the film is strained by +4.5% and +4.5% in the plane and −2.1% along its normal", "values": {"valence_offset_eV": -0.27, "conduction_offset_eV": 1.78, "work_of_separation_J_per_m2": 0.59, "shortest_distance_across_A": 2.11, "interface_dipole_eV": -2.6, "alignment": "straddling (type I), with the lower conduction edge in MgIn₂S₄ and the higher valence edge in MgIn₂S₄"}, "standard_errors": {}, "definitions": {"valence_offset_eV": "The film's valence edge less the substrate's.", "conduction_offset_eV": "The film's conduction edge less the substrate's.", "work_of_separation_J_per_m2": "The energy to part the interface into two relaxed slabs, with the film still strained.", "shortest_distance_across_A": "The shortest distance between an atom of the substrate and one of the film.", "interface_dipole_eV": "How far joining raises the film's levels against the substrate's, from where a common vacuum level puts them."}, "search": ["the learned potential PET-MAD, with D3's dispersion, relaxed 32 placings, and has a work of separation of 0.63 J/m² for this one", "MgIn₂S₄ ends, before relaxing and in one cell of its face, in InS₂, Mg at 1.4 Å, In₂S₄ at 2.8 Å (the cut goes through a plane of In₂S₄, and leaves it partly filled, with InS₂)", "SrO ends, before relaxing and in one cell of its face, in SrO, SrO at 2.6 Å"], "other_endings": [], "bonding": "shortest distance across 2.11 Å (O–In, the film's atom first); contacts within 1.17 times their covalent radii and 0.7 Å of both atoms' shortest: O–In 1.7 per nm² at 2.11 Å, Sr–S 3.5 per nm² at 2.98 Å", "structure": {"cell_A": [[7.612, 0.0, 0.0], [0.0, 7.612, 0.0], [0.0, 0.0, 50.4]], "symbols": "S In S Mg S S In In S S Mg S S In In S S Mg S S In In S S Mg S S In In S S Mg S S In In S S Mg S S In In S S Mg S In S Sr O Sr O Sr O Sr O Sr O Sr O Sr O Sr O Sr O Sr O Sr O Sr O Sr O Sr O Sr O Sr O Sr O Sr O Sr O Sr O Sr O Sr O Sr O Sr O Sr O Sr O Sr O Sr O", "substrate_atoms": 49, "positions_from_the_learned_potential_A": [[5.64, 0.52, 6.61], [3.84, 1.77, 7.38], [2.02, 3.24, 7.06], [6.57, 0.06, 8.75], [3.93, 5.58, 9.5], [3.9, 1.94, 9.92], [1.96, 3.84, 9.5], [5.65, 3.88, 10.11], [7.51, 2.09, 9.86], [7.6, 5.63, 9.75], [3.84, 7.39, 11.16], [5.9, 3.85, 12.59], [1.86, 3.84, 12.24], [0.11, 5.74, 12.44], [0.07, 1.94, 12.44], [1.84, 0.02, 12.53], [5.88, 7.59, 12.52], [3.81, 3.81, 13.8], [0.0, 1.8, 15.07], [0.0, 5.81, 15.07], [5.71, -0.0, 15.14], [1.9, -0.0, 15.14], [3.81, 5.81, 15.21], [3.81, 1.8, 15.21], [7.61, 3.81, 16.49], [2.01, -0.0, 17.76], [5.61, -0.0, 17.76], [3.81, 1.9, 17.83], [3.81, 5.71, 17.83], [5.61, 3.81, 17.91], [2.01, 3.81, 17.91], [0.0, 0.0, 19.18], [3.79, 5.61, 20.44], [3.81, 2.04, 20.49], [1.86, 3.86, 20.5], [5.68, 3.86, 20.56], [7.57, 2.08, 20.4], [7.56, 5.68, 20.7], [3.94, 7.57, 21.82], [5.8, 3.76, 23.23], [1.73, 3.79, 23.05], [0.01, 5.86, 23.33], [7.59, 1.87, 22.89], [1.93, 0.2, 23.28], [5.81, 0.16, 23.46], [3.68, 2.47, 23.86], [0.52, 5.77, 25.81], [2.03, 7.58, 26.27], [2.96, 2.16, 26.13], [0.35, 1.83, 43.79], [2.25, 7.53, 43.74], [2.26, 7.54, 41.31], [0.35, 1.82, 41.32], [0.35, 1.83, 38.78], [2.25, 7.53, 38.78], [2.25, 7.53, 36.26], [0.35, 1.83, 36.26], [0.35, 1.83, 33.74], [2.25, 7.53, 33.74], [2.25, 7.53, 31.16], [0.4, 1.82, 31.16], [0.49, 2.15, 28.64], [2.18, 7.47, 28.42], [4.16, 1.83, 43.79], [6.06, 7.53, 43.74], [6.06, 7.54, 41.31], [4.15, 1.82, 41.32], [4.16, 1.83, 38.78], [6.06, 7.53, 38.78], [6.06, 7.53, 36.26], [4.16, 1.83, 36.26], [4.16, 1.83, 33.74], [6.06, 7.53, 33.74], [6.06, 7.52, 31.2], [4.14, 1.79, 31.21], [4.4, 1.74, 28.67], [5.87, 7.4, 28.83], [0.35, 5.63, 43.79], [2.25, 3.72, 43.74], [2.26, 3.73, 41.31], [0.35, 5.63, 41.32], [0.35, 5.63, 38.78], [2.25, 3.73, 38.78], [2.25, 3.73, 36.26], [0.35, 5.63, 36.26], [0.35, 5.63, 33.74], [2.25, 3.73, 33.74], [2.29, 3.74, 31.24], [0.32, 5.7, 31.26], [0.21, 5.65, 28.71], [2.11, 3.91, 28.92], [4.16, 5.63, 43.79], [6.06, 3.72, 43.74], [6.06, 3.73, 41.31], [4.15, 5.63, 41.32], [4.16, 5.63, 38.78], [6.06, 3.73, 38.78], [6.06, 3.73, 36.26], [4.16, 5.63, 36.26], [4.16, 5.63, 33.74], [6.06, 3.73, 33.74], [6.08, 3.73, 31.24], [4.13, 5.61, 31.21], [4.15, 5.46, 28.68], [6.06, 3.66, 28.83]], "relaxed_positions_A": [[5.64, 0.52, 6.61], [3.84, 1.77, 7.38], [2.02, 3.24, 7.06], [6.57, 0.06, 8.75], [3.93, 5.58, 9.5], [3.9, 1.94, 9.92], [1.96, 3.84, 9.5], [5.65, 3.88, 10.11], [7.51, 2.09, 9.86], [7.6, 5.63, 9.75], [3.84, 7.39, 11.16], [5.9, 3.85, 12.59], [1.86, 3.84, 12.24], [0.11, 5.74, 12.44], [0.07, 1.94, 12.44], [1.84, 0.02, 12.53], [5.88, 7.59, 12.52], [3.81, 3.81, 13.8], [0.0, 1.8, 15.07], [0.0, 5.81, 15.07], [5.71, 0.0, 15.14], [1.9, 0.0, 15.14], [3.81, 5.81, 15.21], [3.81, 1.8, 15.21], [7.61, 3.81, 16.49], [2.01, 0.0, 17.76], [5.61, 0.0, 17.76], [3.81, 1.9, 17.83], [3.81, 5.71, 17.83], [5.61, 3.81, 17.91], [2.01, 3.81, 17.91], [0.0, 0.0, 19.18], [3.79, 5.61, 20.44], [3.81, 2.03, 20.47], [1.86, 3.86, 20.51], [5.68, 3.86, 20.59], [7.57, 2.08, 20.41], [7.57, 5.68, 20.7], [3.95, 7.57, 21.82], [5.79, 3.76, 23.24], [1.75, 3.81, 23.06], [0.06, 5.88, 23.35], [7.6, 1.89, 22.91], [1.94, 0.22, 23.23], [5.83, 0.15, 23.45], [3.67, 2.46, 23.91], [0.58, 5.76, 25.83], [2.03, 7.57, 26.4], [2.93, 2.14, 26.17], [0.33, 1.82, 43.84], [2.23, 7.52, 43.79], [2.24, 7.54, 41.36], [0.32, 1.82, 41.37], [0.33, 1.82, 38.83], [2.23, 7.53, 38.83], [2.23, 7.53, 36.31], [0.33, 1.82, 36.31], [0.33, 1.82, 33.79], [2.23, 7.53, 33.79], [2.23, 7.53, 31.24], [0.38, 1.82, 31.2], [0.45, 2.13, 28.72], [2.16, 7.47, 28.5], [4.13, 1.82, 43.84], [6.04, 7.52, 43.79], [6.04, 7.54, 41.36], [4.13, 1.82, 41.37], [4.14, 1.82, 38.83], [6.04, 7.53, 38.83], [6.04, 7.53, 36.31], [4.14, 1.82, 36.31], [4.14, 1.82, 33.79], [6.04, 7.53, 33.79], [6.05, 7.52, 31.27], [4.12, 1.79, 31.24], [4.39, 1.74, 28.74], [5.85, 7.39, 28.88], [0.33, 5.63, 43.84], [2.23, 3.72, 43.79], [2.24, 3.73, 41.36], [0.32, 5.63, 41.37], [0.33, 5.63, 38.83], [2.23, 3.73, 38.83], [2.23, 3.73, 36.31], [0.33, 5.63, 36.31], [0.33, 5.63, 33.79], [2.23, 3.73, 33.79], [2.26, 3.73, 31.3], [0.3, 5.69, 31.29], [0.18, 5.63, 28.77], [2.07, 3.92, 28.97], [4.13, 5.63, 43.84], [6.04, 3.72, 43.79], [6.04, 3.73, 41.36], [4.13, 5.63, 41.37], [4.14, 5.63, 38.83], [6.04, 3.73, 38.83], [6.04, 3.73, 36.31], [4.14, 5.63, 36.31], [4.14, 5.63, 33.79], [6.04, 3.73, 33.79], [6.05, 3.73, 31.31], [4.11, 5.61, 31.24], [4.13, 5.47, 28.76], [6.04, 3.66, 28.89]], "largest_force_eV_per_A": 0.043}, "notes_on_the_results": {"warnings": ["MgIn₂S₄'s bare levels, and so the dipole, are those of its partly filled plane, and may be far from a real surface's. So may the line-up, where the crystals hardly bond.", "In the slab of SrO, the elements' potentials have shifted from the bulk's by amounts that differ by 0.27 eV, and their mean places its edges.", "The joined cell has rearranged, moving an atom of Mg in MgIn₂S₄ by 1.5 Å, and another search could end elsewhere."]}, "run_times": ["structure search with the learned potential PET-MAD and D3 (105 atoms): 314 s on 16 vCPUs (AMD EPYC).", "r²SCAN+rVV10 potentials and edges of a bulk crystal in our DFT code, 2 runs (2 to 14 atoms): 6 to 9 s each on 16 vCPUs (AMD EPYC, Intel Xeon).", "HSE06 band edges of a bulk crystal in our DFT code, 2 runs (2 to 14 atoms): 6 to 21 s each on 16 vCPUs (Intel Xeon).", "r²SCAN+rVV10 relaxation of a slab in our DFT code, 3 runs (49 to 105 atoms): 28 to 206 s each on 16 vCPUs (AMD EPYC).", "r²SCAN+rVV10 single point of a slab in our DFT code, 3 runs (49 to 105 atoms): 50 to 129 s each on 16 vCPUs (AMD EPYC, Intel Xeon)."]}